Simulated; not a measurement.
{"material": "C2/c Ba₂ZnO₃(001) on I4mm BaSrTi₂O₆(110) [perovskite (100)]", "family": "junctions of semiconductors and insulators", "design": {"substrate": "BaSrTi2O6", "film": "Ba2ZnO3", "fit": 1}, "method": "One abrupt interface between two stoichiometric slabs in vacuum, at 0 K, with the film strained to the substrate. Indices are on the axes of each space group's standard setting. Each crystal was relaxed beforehand in r²SCAN+rVV10 in VASP. The learned potential PET-MAD ranked its faces and endings, and with D3 chose the arrangement, and but for magnetic metals and some other magnets set the film's thinning and inner displacements and each slab's far face, which DFT holds as they are. r²SCAN+rVV10 in our DFT code (PAW, 480 eV, dipole correction) relaxed up to 6 Å on each side of the interface, and the same atoms of each slab alone, for up to three pairs of endings. The values are those of the pair with the highest work of separation less the cost of its two cuts, which is the potential's less what the bare slabs gain in DFT. Band edges are those of the unstrained bulk crystals in HSE06, plus any spin–orbit shift from r²SCAN in VASP, lined up by the atoms' potentials in each slab's middle, and followed to the interface along any field there.", "check_against_measurements": {"summary": "The valence offsets were compared with published measurements on 103 pairs, whatever face was measured, and the conduction offsets on 40, many of them derived from measured gaps. They were 0.91 and 0.93 eV off (root mean square). Half of the valence offsets were within 0.38 eV, but 19 missed by over 1 eV, and the worst by 3.9 eV. Sorted afterwards, those with a face that is said to be made neutral by a partly filled plane, or with a warning of a field, did no better than predicting no change, and those with a gap of over 6 eV were about 1.2 eV off. The work and the dipole are unchecked. About a fifth of the library was added after this comparison: most of its magnets, ordered alloys and semimetals, every crystal of over 24 atoms, and those with Pr, Nd or a noble gas.", "properties": {"valence offset": {"bar": "missed, with a mean error in a change of 0.92 eV, against a bar of 0.35 and 1.76 for predicting no change", "least_change_taken_as_resolved": "0.95 eV"}, "conduction offset": {"bar": "missed, with a mean error in a change of 0.70 eV, against a bar of 0.35 and 1.42 for predicting no change", "least_change_taken_as_resolved": "0.95 eV"}}}, "known_limit": "Our DFT code often warns that a k-mesh, which is shifted off Γ, lacks the crystal's symmetry. For 107 bulk crystals with that warning, the HSE06 gaps were within 0.1 eV of VASP's. Its effect on the slabs is untested.", "warnings": ["BaSrTi₂O₆ is a small ordered cell, which stands for a crystal whose mixed atoms are usually disordered. Its gap and band edges may differ from a random one's by a few tenths of an eV.", "Nothing tests how far the two crystals would react in time, or whether this interface could be grown. Other faces, endings or oxygen contents can give very different values."], "caution": "Some of these results are doubtful; see the notes after them.", "substrate": {"formula": "BaSrTi2O6", "space_group": "I4mm", "lattice_lengths_A": [5.577, 5.577, 7.928], "face": "(110)", "cells_in_the_ending": 1, "outer_planes_before_relaxing": "Ti₂O₄, BaSrO₂ at 2.0 Å", "on_the_relaxed_bare_face": "each element's outermost atom lies at a depth of 0.0 Å for O, 0.1 Å for Ti, 1.8 Å for Sr and 1.9 Å for Ba", "hse06_gap_eV": 3.31, "r2scan_rvv10_gap_without_spin_orbit_coupling_eV": 2.23, "spin_orbit_coupling_included": true, "bare_ionisation_energy_eV": 7.31, "bare_electron_affinity_eV": 4.0}, "film": {"formula": "Ba2ZnO3", "space_group": "C2/c", "lattice_lengths_A": [5.803, 11.328, 12.557], "face": "(001)", "cells_in_the_ending": 1, "outer_planes_before_relaxing": "O, Ba at 0.5 Å, BaO at 1.4 Å, Zn at 1.6 Å", "on_the_relaxed_bare_face": "each element's outermost atom lies at a depth of 0.0 Å for O, 0.3 Å for Ba and 1.4 Å for Zn", "note": "The lattice lengths are the unstrained crystal's, and the bare levels the strained film's.", "hse06_gap_eV": 4.47, "r2scan_rvv10_gap_without_spin_orbit_coupling_eV": 3.44, "spin_orbit_coupling_included": true, "bare_ionisation_energy_eV": 5.25, "bare_electron_affinity_eV": 0.78}, "fit": "2 cells of Ba₂ZnO₃(001) on 2 of BaSrTi₂O₆(110), with [100] along [1-11], in 62.5 Å² and 172 atoms; the film is strained by −1.3% and −3.7% in the plane and +2.1% along its normal", "values": {"valence_offset_eV": -0.43, "conduction_offset_eV": 0.74, "work_of_separation_J_per_m2": 2.42, "shortest_distance_across_A": 1.83, "interface_dipole_eV": -2.49, "alignment": "straddling (type I), with the lower conduction edge in BaSrTi₂O₆ and the higher valence edge in BaSrTi₂O₆"}, "standard_errors": {}, "definitions": {"valence_offset_eV": "The film's valence edge less the substrate's.", "conduction_offset_eV": "The film's conduction edge less the substrate's.", "work_of_separation_J_per_m2": "The energy to part the interface into two relaxed slabs, with the film still strained.", "shortest_distance_across_A": "The shortest distance between an atom of the substrate and one of the film.", "interface_dipole_eV": "How far joining raises the film's levels against the substrate's, from where a common vacuum level puts them."}, "search": ["the learned potential PET-MAD, with D3's dispersion, relaxed 32 placings of 2 pairs of endings, and has a work of separation of 2.45 J/m² for this one", "BaSrTi₂O₆ ends, before relaxing and in one cell of its face, in Ti₂O₄, BaSrO₂ at 2.0 Å", "Ba₂ZnO₃ ends, before relaxing and in one cell of its face, in O, Ba at 0.5 Å, BaO at 1.4 Å, Zn at 1.6 Å", "BaSrTi₂O₆'s indices are on its ordered cell's axes, and its (110) is the (100) face of its parent perovskite"], "other_endings": [], "bonding": "shortest distance across 1.83 Å (O–Ti, the film's atom first); contacts within 1.17 times their covalent radii and 0.7 Å of both atoms' shortest: O–Ti 6.4 per nm² at 1.83–2.19 Å, Ba–O 25.6 per nm² at 2.68–3.00 Å", "structure": {"cell_A": [[5.592, 0.0, 0.0], [-0.058, 11.183, 0.0], [0.0, 0.0, 51.2]], "symbols": "Ba Sr O O O Ti Ti O O O Ba Sr O O O Ti Ti O O O Ba Sr O O O Ti Ti O O O Ba Sr O O O Ti Ti O O O Ba Sr O O O Ti Ti O O O Ba Sr O O O Ti Ti O O O Ba Sr O O O Ti Ti O O O Ba Sr O O O Ti Ti O O O Ba Sr O O O Ti Ti O O O Ba Sr O O O Ti Ti O O O O Ba O Ba Zn O O Zn Ba O Ba O O Ba O Ba Zn O O Zn Ba O Ba O O Ba O Ba Zn O O Zn Ba O Ba O O Ba O Ba Zn O O Zn Ba O Ba O O Ba O Ba Zn O O Zn Ba O Ba O O Ba O Ba Zn O O Zn Ba O Ba O", "substrate_atoms": 100, "positions_from_the_learned_potential_A": [[2.77, 2.82, 6.84], [0.0, 0.01, 7.12], [2.72, 0.03, 6.85], [5.54, 2.87, 6.85], [1.34, 4.23, 8.79], [2.76, 5.6, 8.75], [-0.01, 2.8, 8.75], [4.12, 4.24, 8.77], [1.35, 1.45, 8.77], [4.15, 1.43, 8.76], [5.57, 0.02, 10.8], [2.78, 2.81, 10.8], [5.51, 2.84, 10.78], [2.75, 0.06, 10.78], [4.13, 1.45, 12.73], [-0.01, 2.79, 12.73], [2.77, 5.59, 12.73], [1.33, 1.46, 12.73], [4.11, 4.25, 12.73], [1.32, 4.25, 12.74], [2.76, 2.82, 14.7], [5.58, 0.01, 14.7], [2.74, 0.05, 14.7], [5.53, 2.85, 14.7], [1.32, 4.25, 16.67], [2.77, 5.59, 16.68], [-0.01, 2.79, 16.68], [4.11, 4.25, 16.68], [1.33, 1.46, 16.68], [4.13, 1.45, 16.68], [5.57, 0.02, 18.65], [2.77, 2.8, 18.65], [5.52, 2.84, 18.65], [2.75, 0.06, 18.65], [4.12, 1.44, 20.6], [-0.0, 2.79, 20.64], [2.77, 5.57, 20.65], [1.33, 1.45, 20.61], [4.11, 4.26, 20.62], [1.33, 4.24, 20.62], [2.76, 2.82, 22.59], [0.0, 0.03, 22.59], [2.74, 0.06, 22.62], [5.53, 2.81, 22.54], [1.3, 4.29, 24.46], [2.74, 5.58, 24.64], [-0.01, 2.81, 24.59], [4.13, 4.29, 24.5], [1.36, 1.44, 24.61], [4.16, 1.43, 24.59], [2.74, 8.41, 6.84], [-0.03, 5.6, 7.12], [2.69, 5.63, 6.85], [5.51, 8.46, 6.85], [1.31, 9.82, 8.79], [2.79, 0.01, 8.75], [-0.04, 8.4, 8.75], [4.09, 9.83, 8.77], [1.32, 7.04, 8.77], [4.12, 7.03, 8.76], [5.54, 5.61, 10.8], [2.75, 8.4, 10.8], [5.48, 8.43, 10.78], [2.72, 5.65, 10.78], [4.1, 7.04, 12.73], [-0.04, 8.39, 12.73], [2.74, 11.18, 12.73], [1.3, 7.05, 12.73], [4.08, 9.84, 12.73], [1.29, 9.84, 12.74], [2.73, 8.41, 14.7], [5.56, 5.6, 14.7], [2.71, 5.64, 14.7], [5.5, 8.44, 14.7], [1.29, 9.84, 16.67], [2.74, 11.18, 16.68], [-0.04, 8.39, 16.68], [4.08, 9.84, 16.68], [1.3, 7.05, 16.68], [4.1, 7.04, 16.68], [5.54, 5.62, 18.65], [2.75, 8.39, 18.65], [5.49, 8.44, 18.65], [2.72, 5.65, 18.65], [4.11, 7.06, 20.61], [-0.04, 8.37, 20.6], [2.8, 0.0, 20.6], [1.29, 7.07, 20.61], [4.07, 9.85, 20.63], [1.29, 9.85, 20.64], [2.72, 8.4, 22.58], [5.55, 5.59, 22.59], [2.7, 5.68, 22.55], [5.5, 8.43, 22.62], [1.3, 9.87, 24.6], [2.76, 11.17, 24.54], [5.51, 8.4, 24.53], [4.1, 9.86, 24.53], [1.27, 7.05, 24.63], [4.11, 7.04, 24.62], [0.68, 1.48, 44.36], [3.74, 1.41, 44.05], [3.93, 10.29, 43.14], [0.9, 10.65, 42.91], [3.68, 8.37, 42.97], [2.07, 8.26, 41.84], [2.13, 1.64, 41.78], [0.52, 8.32, 40.68], [3.3, 10.62, 40.5], [0.3, 10.24, 40.27], [0.58, 1.59, 39.53], [3.46, 1.65, 39.01], [3.19, 9.43, 38.14], [0.49, 9.52, 37.63], [0.8, 0.86, 36.88], [3.36, 0.46, 36.61], [0.55, 2.75, 36.49], [4.55, 2.79, 35.38], [4.52, 9.44, 35.37], [2.96, 2.75, 34.26], [0.18, 0.46, 34.13], [2.73, 0.86, 33.87], [2.96, 9.52, 33.12], [0.26, 9.43, 32.61], [0.06, 1.65, 31.74], [2.83, 1.66, 31.33], [3.18, 10.33, 30.15], [0.15, 10.65, 30.35], [2.9, 8.38, 30.11], [1.18, 8.42, 29.29], [1.21, 1.3, 28.88], [5.33, 8.05, 28.26], [2.65, 8.4, 26.59], [5.44, 8.57, 26.51], [0.05, 0.18, 26.58], [2.82, 11.15, 26.68], [3.45, 7.07, 44.36], [0.91, 7.0, 44.05], [1.16, 4.7, 43.14], [3.72, 5.06, 42.91], [0.91, 2.77, 42.97], [4.89, 2.67, 41.84], [4.9, 7.23, 41.78], [3.34, 2.73, 40.68], [0.53, 5.02, 40.5], [3.13, 4.64, 40.27], [3.34, 7.18, 39.53], [0.63, 7.24, 39.01], [0.42, 3.84, 38.14], [3.31, 3.93, 37.63], [3.57, 6.45, 36.88], [0.53, 6.05, 36.61], [3.31, 8.34, 36.49], [1.73, 8.38, 35.38], [1.75, 3.85, 35.37], [0.14, 8.34, 34.26], [2.95, 6.05, 34.13], [5.5, 6.45, 33.87], [0.19, 3.93, 33.12], [3.08, 3.84, 32.61], [2.83, 7.24, 31.74], [0.12, 7.0, 31.27], [0.4, 4.49, 30.26], [3.0, 4.93, 29.94], [0.06, 2.63, 29.76], [3.9, 2.16, 29.02], [3.94, 7.13, 28.99], [2.92, 0.42, 28.6], [2.76, 2.78, 26.62], [5.55, 2.95, 26.41], [5.51, 5.51, 26.51], [2.67, 5.52, 26.51]], "relaxed_positions_A": [[2.77, 2.82, 6.84], [0.0, 0.01, 7.12], [2.72, 0.03, 6.85], [5.54, 2.87, 6.85], [1.34, 4.23, 8.79], [2.76, 5.6, 8.75], [-0.01, 2.8, 8.75], [4.12, 4.24, 8.77], [1.35, 1.45, 8.77], [4.15, 1.43, 8.76], [5.57, 0.02, 10.8], [2.78, 2.81, 10.8], [5.51, 2.84, 10.78], [2.75, 0.06, 10.78], [4.13, 1.45, 12.73], [-0.01, 2.79, 12.73], [2.77, 5.59, 12.73], [1.33, 1.46, 12.73], [4.11, 4.25, 12.73], [1.32, 4.25, 12.74], [2.76, 2.82, 14.7], [5.58, 0.01, 14.7], [2.74, 0.05, 14.7], [5.53, 2.85, 14.7], [1.32, 4.25, 16.67], [2.77, 5.59, 16.68], [-0.01, 2.79, 16.68], [4.11, 4.25, 16.68], [1.33, 1.46, 16.68], [4.13, 1.45, 16.68], [5.57, 0.02, 18.65], [2.77, 2.8, 18.65], [5.52, 2.84, 18.65], [2.75, 0.06, 18.65], [4.12, 1.44, 20.6], [-0.0, 2.79, 20.63], [2.77, 5.58, 20.65], [1.34, 1.45, 20.61], [4.11, 4.26, 20.62], [1.33, 4.24, 20.62], [2.76, 2.82, 22.59], [-0.0, 0.02, 22.58], [2.74, 0.06, 22.63], [5.53, 2.81, 22.55], [1.3, 4.29, 24.46], [2.73, 5.57, 24.64], [-0.02, 2.8, 24.59], [4.13, 4.29, 24.5], [1.36, 1.44, 24.61], [4.16, 1.44, 24.59], [2.74, 8.41, 6.84], [-0.03, 5.6, 7.12], [2.69, 5.63, 6.85], [5.51, 8.46, 6.85], [1.31, 9.82, 8.79], [2.79, 0.01, 8.75], [-0.04, 8.4, 8.75], [4.09, 9.83, 8.77], [1.32, 7.04, 8.77], [4.12, 7.03, 8.76], [5.54, 5.61, 10.8], [2.75, 8.4, 10.8], [5.48, 8.43, 10.78], [2.72, 5.65, 10.78], [4.1, 7.04, 12.73], [-0.04, 8.39, 12.73], [2.74, 11.18, 12.73], [1.3, 7.05, 12.73], [4.08, 9.84, 12.73], [1.29, 9.84, 12.74], [2.73, 8.41, 14.7], [5.56, 5.6, 14.7], [2.71, 5.64, 14.7], [5.5, 8.44, 14.7], [1.29, 9.84, 16.67], [2.74, 11.18, 16.68], [-0.04, 8.39, 16.68], [4.08, 9.84, 16.68], [1.3, 7.05, 16.68], [4.1, 7.04, 16.68], [5.54, 5.62, 18.65], [2.75, 8.39, 18.65], [5.49, 8.44, 18.65], [2.72, 5.65, 18.65], [4.11, 7.06, 20.61], [-0.04, 8.37, 20.59], [2.8, 0.0, 20.59], [1.29, 7.07, 20.61], [4.08, 9.85, 20.63], [1.29, 9.85, 20.64], [2.72, 8.4, 22.58], [5.54, 5.59, 22.58], [2.71, 5.68, 22.55], [5.51, 8.44, 22.62], [1.32, 9.87, 24.6], [2.75, 11.17, 24.53], [5.5, 8.39, 24.53], [4.11, 9.87, 24.53], [1.27, 7.05, 24.62], [4.11, 7.05, 24.61], [0.69, 1.48, 44.38], [3.74, 1.41, 44.07], [3.94, 10.29, 43.16], [0.9, 10.65, 42.93], [3.68, 8.36, 42.99], [2.07, 8.26, 41.86], [2.14, 1.64, 41.8], [0.52, 8.32, 40.7], [3.31, 10.61, 40.52], [0.31, 10.23, 40.29], [0.58, 1.59, 39.55], [3.47, 1.64, 39.03], [3.2, 9.43, 38.16], [0.49, 9.52, 37.65], [0.81, 0.86, 36.9], [3.36, 0.46, 36.63], [0.55, 2.75, 36.51], [4.56, 2.79, 35.4], [4.53, 9.44, 35.39], [2.97, 2.75, 34.28], [0.19, 0.46, 34.15], [2.74, 0.86, 33.89], [2.96, 9.52, 33.14], [0.26, 9.43, 32.63], [0.07, 1.64, 31.76], [2.82, 1.67, 31.35], [3.17, 10.35, 30.2], [0.15, 10.65, 30.35], [2.9, 8.39, 30.13], [1.19, 8.42, 29.31], [1.19, 1.29, 28.89], [5.34, 8.06, 28.27], [2.65, 8.4, 26.59], [5.45, 8.57, 26.52], [0.04, 0.17, 26.58], [2.83, 11.14, 26.72], [3.45, 7.07, 44.38], [0.92, 7.0, 44.07], [1.17, 4.7, 43.16], [3.73, 5.05, 42.93], [0.92, 2.77, 42.99], [4.9, 2.67, 41.86], [4.91, 7.23, 41.8], [3.35, 2.73, 40.7], [0.54, 5.02, 40.52], [3.13, 4.64, 40.29], [3.35, 7.18, 39.55], [0.64, 7.24, 39.03], [0.43, 3.84, 38.16], [3.32, 3.93, 37.65], [3.57, 6.45, 36.9], [0.54, 6.05, 36.63], [3.32, 8.34, 36.51], [1.73, 8.38, 35.4], [1.76, 3.84, 35.39], [0.15, 8.34, 34.28], [2.95, 6.05, 34.15], [5.51, 6.45, 33.89], [0.2, 3.93, 33.14], [3.09, 3.84, 32.63], [2.84, 7.24, 31.76], [0.12, 7.0, 31.28], [0.4, 4.49, 30.29], [3.01, 4.91, 29.91], [0.06, 2.64, 29.76], [3.88, 2.2, 29.05], [3.94, 7.14, 29.02], [2.91, 0.43, 28.61], [2.75, 2.78, 26.61], [5.55, 2.95, 26.41], [5.5, 5.51, 26.5], [2.68, 5.52, 26.52]], "largest_force_eV_per_A": 0.072}, "notes_on_the_results": {"warnings": ["The joined cell has rearranged, moving an atom of Ba in Ba₂ZnO₃ by 3.6 Å, and another search could end elsewhere.", "The crystals have begun to react or mix, and the values include that. These atoms have lost at least half of their shortest bonds to their own crystal, and are bonded to the other: 2 O of Ba₂ZnO₃ (from Zn to Ti)."]}, "run_times": ["structure search with the learned potential PET-MAD and D3 (172 atoms): 624 s on 16 vCPUs (AMD EPYC).", "r²SCAN+rVV10 potentials and edges of a bulk crystal in our DFT code, 2 runs (10 to 24 atoms): 10 to 14 s each on 16 vCPUs (AMD EPYC).", "HSE06 band edges of a bulk crystal in our DFT code (10 atoms): 11 s on 16 vCPUs (AMD EPYC).", "HSE06 band edges of a bulk crystal in our DFT code (24 atoms): 9 s on 60 vCPUs (AMD EPYC).", "r²SCAN+rVV10 relaxation of a slab in our DFT code, 3 runs (72 to 172 atoms): 50 to 499 s each on 16 vCPUs (AMD EPYC, Intel Xeon).", "r²SCAN+rVV10 single point of a slab in our DFT code, 3 runs (72 to 172 atoms): 39 to 291 s each on 16 vCPUs (AMD EPYC, Intel Xeon)."]}